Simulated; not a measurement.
{"material": "Fm-3m PbSe(110) on Fm-3m CaF₂(110)", "family": "junctions of semiconductors and insulators", "design": {"substrate": "CaF2", "film": "PbSe", "fit": 1}, "method": "One abrupt interface between two stoichiometric slabs in vacuum, at 0 K, with the film strained to the substrate. Indices are on the axes of each space group's standard setting. Each crystal was relaxed beforehand in r²SCAN+rVV10 in VASP. The learned potential PET-MAD ranked its faces and endings, and with D3 chose the arrangement, and but for magnetic metals and some other magnets set the film's thinning and inner displacements and each slab's far face, which DFT holds as they are. r²SCAN+rVV10 in our DFT code (PAW, 480 eV, dipole correction) relaxed up to 6 Å on each side of the interface, and the same atoms of each slab alone, for up to three pairs of endings. The values are those of the pair with the highest work of separation less the cost of its two cuts, which is the potential's less what the bare slabs gain in DFT. Band edges are those of the unstrained bulk crystals in HSE06, plus any spin–orbit shift, lined up by the atoms' potentials in each slab's middle, and followed to the interface along any field there. The spin–orbit shifts of PbSe are HSE06's own, on that build. They're how far the whole zone's edges move, against the mean potential, when the coupling is turned on.", "check_against_measurements": {"summary": "The valence offsets were compared with published measurements on 103 pairs, whatever face was measured, and the conduction offsets on 40, many of them derived from measured gaps. They were 0.91 and 0.93 eV off (root mean square). Half of the valence offsets were within 0.38 eV, but 19 missed by over 1 eV, and the worst by 3.9 eV. Sorted afterwards, those with a face that is said to be made neutral by a partly filled plane, or with a warning of a field, did no better than predicting no change, and those with a gap of over 6 eV were about 1.2 eV off. The work and the dipole are unchecked. About a fifth of the library was added after this comparison: most of its magnets, ordered alloys and semimetals, every crystal of over 24 atoms, and those with Pr, Nd or a noble gas.", "properties": {"valence offset": {"bar": "missed, with a mean error in a change of 0.92 eV, against a bar of 0.35 and 1.76 for predicting no change", "least_change_taken_as_resolved": "0.95 eV"}, "conduction offset": {"bar": "missed, with a mean error in a change of 0.70 eV, against a bar of 0.35 and 1.42 for predicting no change", "least_change_taken_as_resolved": "0.95 eV"}}}, "known_limit": "Our DFT code often warns that a k-mesh, which is shifted off Γ, lacks the crystal's symmetry. For 107 bulk crystals with that warning, the HSE06 gaps were within 0.1 eV of VASP's. Its effect on the slabs is untested.", "warnings": ["Nothing tests how far the two crystals would react in time, or whether this interface could be grown. Other faces, endings or oxygen contents can give very different values."], "caution": "Some of these results are doubtful; see the notes after them.", "substrate": {"formula": "CaF2", "space_group": "Fm-3m", "lattice_lengths_A": [5.427, 5.427, 5.427], "face": "(110)", "cells_in_the_ending": 1, "outer_planes_before_relaxing": "CaF₂, CaF₂ at 1.9 Å", "on_the_relaxed_bare_face": "each element's outermost atom lies at a depth of 0.0 Å for F and 0.2 Å for Ca", "hse06_gap_eV": 9.49, "r2scan_rvv10_gap_without_spin_orbit_coupling_eV": 7.94, "spin_orbit_coupling_included": false, "bare_ionisation_energy_eV": 8.78, "bare_electron_affinity_eV": -0.71}, "film": {"formula": "PbSe", "space_group": "Fm-3m", "lattice_lengths_A": [6.145, 6.145, 6.145], "face": "(110)", "cells_in_the_ending": 1, "outer_planes_before_relaxing": "PbSe, PbSe at 2.2 Å", "on_the_relaxed_bare_face": "each element's outermost atom lies at a depth of 0.0 Å for Se and 0.0 Å for Pb", "note": "The lattice lengths are the unstrained crystal's, and the bare levels the strained film's.", "hse06_gap_eV": 0.15, "r2scan_rvv10_gap_without_spin_orbit_coupling_eV": 0.57, "spin_orbit_coupling_included": true, "bare_ionisation_energy_eV": 4.64, "bare_electron_affinity_eV": 4.49}, "fit": "3 cells of PbSe(110) on 4 of CaF₂(110), with [1-1-2] along [1-10], in 83.3 Å² and 186 atoms; the film is strained by +2.0% and +2.0% in the plane and −1.7% along its normal", "values": {"valence_offset_eV": 5.15, "conduction_offset_eV": -4.19, "work_of_separation_J_per_m2": 0.35, "shortest_distance_across_A": 2.4, "interface_dipole_eV": 1.01, "alignment": "straddling (type I), with the lower conduction edge in PbSe and the higher valence edge in PbSe"}, "standard_errors": {}, "definitions": {"valence_offset_eV": "The film's valence edge less the substrate's.", "conduction_offset_eV": "The film's conduction edge less the substrate's.", "work_of_separation_J_per_m2": "The energy to part the interface into two relaxed slabs, with the film still strained.", "shortest_distance_across_A": "The shortest distance between an atom of the substrate and one of the film.", "interface_dipole_eV": "How far joining raises the film's levels against the substrate's, from where a common vacuum level puts them."}, "search": ["the learned potential PET-MAD, with D3's dispersion, relaxed 32 placings, and has a work of separation of 0.46 J/m² for this one", "CaF₂ ends, before relaxing and in one cell of its face, in CaF₂, CaF₂ at 1.9 Å", "PbSe ends, before relaxing and in one cell of its face, in PbSe, PbSe at 2.2 Å"], "other_endings": [], "bonding": "shortest distance across 2.40 Å (Pb–F, the film's atom first); contacts within 1.17 times their covalent radii and 0.7 Å of both atoms' shortest: Se–Ca 2.4 per nm² at 3.06–3.35 Å, Pb–Ca 1.2 per nm² at 3.34 Å", "structure": {"cell_A": [[7.675, 0.0, 0.0], [0.0, 10.854, 0.0], [0.0, 0.0, 56.0]], "symbols": "Ca F F Ca F F Ca F F Ca F F Ca F F Ca F F Ca F F Ca F F Ca F F Ca F F Ca F F Ca F F Ca F F Ca F F Ca F F Ca F F Ca F F Ca F F Ca F F Ca F F Ca F F Ca F F Ca F F Ca F F Ca F F Ca F F Ca F F Ca F F Ca F F Ca F F Ca F F Ca F F Ca F F Ca F F Ca F F Ca F F Ca F F Ca F F Ca F F Ca F F Pb Se Pb Se Pb Se Pb Se Pb Se Pb Se Pb Se Pb Se Pb Se Pb Se Pb Se Pb Se Pb Se Pb Se Pb Se Pb Se Pb Se Pb Se Pb Se Pb Se Pb Se Pb Se Pb Se Pb Se Pb Se Pb Se Pb Se Pb Se Pb Se Pb Se Pb Se Pb Se Pb Se", "substrate_atoms": 120, "positions_from_the_learned_potential_A": [[1.92, 2.71, 7.52], [0.0, 4.0, 7.34], [0.0, 1.43, 7.34], [0.0, 10.85, 9.19], [1.92, 1.35, 9.3], [1.92, 4.08, 9.3], [1.92, 2.71, 11.22], [0.0, 4.07, 11.18], [0.0, 1.35, 11.18], [0.0, 0.0, 13.11], [1.92, 1.36, 13.11], [1.92, 4.07, 13.11], [1.92, 2.71, 15.03], [0.0, 4.07, 15.03], [0.0, 1.36, 15.03], [0.0, 0.0, 16.95], [1.92, 1.36, 16.95], [1.92, 4.07, 16.95], [1.92, 2.71, 18.87], [0.0, 4.07, 18.87], [0.0, 1.36, 18.87], [7.67, 10.83, 20.76], [1.92, 1.36, 20.77], [1.91, 4.1, 20.78], [1.95, 2.75, 22.6], [0.04, 4.02, 22.76], [0.16, 1.35, 22.81], [7.58, 10.8, 24.52], [1.9, 1.01, 25.65], [2.23, 3.75, 24.72], [1.92, 8.14, 7.52], [0.0, 9.43, 7.34], [0.0, 6.85, 7.34], [0.0, 5.43, 9.19], [1.92, 6.78, 9.3], [1.92, 9.5, 9.3], [1.92, 8.14, 11.22], [0.0, 9.5, 11.18], [0.0, 6.78, 11.18], [0.0, 5.43, 13.11], [1.92, 6.78, 13.11], [1.92, 9.5, 13.11], [1.92, 8.14, 15.03], [0.0, 9.5, 15.03], [0.0, 6.78, 15.03], [0.0, 5.43, 16.95], [1.92, 6.78, 16.95], [1.92, 9.5, 16.95], [1.92, 8.14, 18.87], [0.0, 9.5, 18.87], [0.0, 6.78, 18.87], [7.66, 5.44, 20.74], [1.91, 6.78, 20.83], [1.92, 9.48, 20.84], [1.88, 8.09, 22.76], [7.64, 9.47, 22.68], [7.61, 6.73, 22.75], [7.65, 5.32, 24.57], [1.9, 6.5, 24.53], [1.83, 9.52, 24.58], [5.76, 2.71, 7.52], [3.84, 4.0, 7.34], [3.84, 1.43, 7.34], [3.84, 10.85, 9.19], [5.76, 1.35, 9.3], [5.76, 4.08, 9.3], [5.76, 2.71, 11.22], [3.84, 4.07, 11.18], [3.84, 1.35, 11.18], [3.84, 0.0, 13.11], [5.76, 1.36, 13.11], [5.76, 4.07, 13.11], [5.76, 2.71, 15.03], [3.84, 4.07, 15.03], [3.84, 1.36, 15.03], [3.84, 0.0, 16.95], [5.76, 1.36, 16.95], [5.76, 4.07, 16.95], [5.76, 2.71, 18.87], [3.84, 4.07, 18.87], [3.84, 1.36, 18.87], [3.82, 10.82, 20.79], [5.74, 1.33, 20.91], [5.8, 4.05, 20.82], [5.75, 2.68, 22.78], [3.86, 4.05, 22.61], [3.62, 1.26, 22.87], [3.87, 10.65, 24.64], [5.69, 1.17, 24.43], [5.69, 4.05, 24.67], [5.76, 8.14, 7.52], [3.84, 9.43, 7.34], [3.84, 6.85, 7.34], [3.84, 5.43, 9.19], [5.76, 6.78, 9.3], [5.76, 9.5, 9.3], [5.76, 8.14, 11.22], [3.84, 9.5, 11.18], [3.84, 6.78, 11.18], [3.84, 5.43, 13.11], [5.76, 6.78, 13.11], [5.76, 9.5, 13.11], [5.76, 8.14, 15.03], [3.84, 9.5, 15.03], [3.84, 6.78, 15.03], [3.84, 5.43, 16.95], [5.76, 6.78, 16.95], [5.76, 9.5, 16.95], [5.76, 8.14, 18.87], [3.84, 9.5, 18.87], [3.84, 6.78, 18.87], [3.86, 5.44, 20.72], [5.76, 6.78, 20.8], [5.74, 9.48, 20.81], [5.76, 8.12, 22.76], [3.84, 9.43, 22.75], [3.88, 6.77, 22.69], [3.86, 5.39, 24.42], [5.76, 6.65, 24.83], [5.79, 9.41, 24.7], [3.14, 2.82, 48.62], [5.99, 0.8, 48.66], [7.17, 2.68, 46.76], [4.62, 4.48, 46.74], [3.24, 2.75, 44.38], [6.01, 0.79, 44.38], [7.19, 2.67, 42.33], [4.63, 4.47, 42.33], [3.36, 2.67, 40.19], [5.91, 0.86, 40.19], [7.19, 2.67, 38.06], [4.63, 4.47, 38.06], [3.36, 2.67, 35.92], [5.91, 0.86, 35.92], [7.19, 2.67, 33.78], [4.63, 4.47, 33.78], [3.25, 2.79, 31.62], [6.0, 0.8, 31.75], [7.02, 2.64, 29.35], [4.58, 4.54, 29.38], [2.79, 2.74, 26.99], [6.02, 0.7, 27.45], [5.7, 6.44, 48.62], [0.88, 4.42, 48.66], [2.05, 6.3, 46.76], [7.18, 8.1, 46.74], [5.8, 6.36, 44.38], [0.89, 4.4, 44.38], [2.08, 6.28, 42.33], [7.19, 8.09, 42.33], [5.91, 6.28, 40.19], [0.8, 4.47, 40.19], [2.08, 6.28, 38.06], [7.19, 8.09, 38.06], [5.91, 6.28, 35.92], [0.8, 4.47, 35.92], [2.08, 6.28, 33.78], [7.19, 8.09, 33.78], [5.77, 6.29, 31.65], [0.88, 4.43, 31.71], [2.08, 6.29, 29.39], [7.2, 8.13, 29.53], [5.74, 6.54, 27.56], [0.67, 4.49, 27.47], [0.58, 10.06, 48.62], [3.44, 8.03, 48.66], [4.61, 9.92, 46.76], [2.06, 0.87, 46.74], [0.69, 9.98, 44.38], [3.45, 8.02, 44.38], [4.63, 9.9, 42.33], [2.08, 0.86, 42.33], [0.8, 9.9, 40.19], [3.36, 8.09, 40.19], [4.63, 9.9, 38.06], [2.08, 0.86, 38.06], [0.8, 9.9, 35.92], [3.36, 8.09, 35.92], [4.63, 9.9, 33.78], [2.08, 0.86, 33.78], [0.71, 9.97, 31.74], [3.41, 8.01, 31.74], [4.62, 9.96, 29.39], [2.05, 0.93, 29.37], [0.8, 9.93, 27.64], [3.42, 8.11, 27.43]], "relaxed_positions_A": [[1.92, 2.71, 7.52], [0.0, 4.0, 7.34], [0.0, 1.43, 7.34], [0.0, 10.85, 9.19], [1.92, 1.35, 9.3], [1.92, 4.08, 9.3], [1.92, 2.71, 11.22], [0.0, 4.07, 11.18], [0.0, 1.35, 11.18], [0.0, 0.0, 13.11], [1.92, 1.36, 13.11], [1.92, 4.07, 13.11], [1.92, 2.71, 15.03], [0.0, 4.07, 15.03], [0.0, 1.36, 15.03], [0.0, 0.0, 16.95], [1.92, 1.36, 16.95], [1.92, 4.07, 16.95], [1.92, 2.71, 18.87], [0.0, 4.07, 18.87], [0.0, 1.36, 18.87], [7.68, 10.84, 20.78], [1.92, 1.36, 20.74], [1.91, 4.09, 20.76], [1.95, 2.75, 22.62], [0.02, 4.03, 22.69], [0.16, 1.35, 22.76], [7.6, 10.82, 24.52], [1.96, 1.08, 25.5], [2.1, 3.87, 24.6], [1.92, 8.14, 7.52], [0.0, 9.43, 7.34], [0.0, 6.85, 7.34], [0.0, 5.43, 9.19], [1.92, 6.78, 9.3], [1.92, 9.5, 9.3], [1.92, 8.14, 11.22], [0.0, 9.5, 11.18], [0.0, 6.78, 11.18], [0.0, 5.43, 13.11], [1.92, 6.78, 13.11], [1.92, 9.5, 13.11], [1.92, 8.14, 15.03], [0.0, 9.5, 15.03], [0.0, 6.78, 15.03], [0.0, 5.43, 16.95], [1.92, 6.78, 16.95], [1.92, 9.5, 16.95], [1.92, 8.14, 18.87], [0.0, 9.5, 18.87], [0.0, 6.78, 18.87], [7.67, 5.44, 20.77], [1.92, 6.78, 20.79], [1.92, 9.49, 20.8], [1.9, 8.1, 22.76], [7.64, 9.47, 22.65], [7.64, 6.73, 22.7], [7.69, 5.3, 24.55], [1.9, 6.56, 24.49], [1.85, 9.56, 24.51], [5.76, 2.71, 7.52], [3.84, 4.0, 7.34], [3.84, 1.43, 7.34], [3.84, 10.85, 9.19], [5.76, 1.35, 9.3], [5.76, 4.08, 9.3], [5.76, 2.71, 11.22], [3.84, 4.07, 11.18], [3.84, 1.35, 11.18], [3.84, 0.0, 13.11], [5.76, 1.36, 13.11], [5.76, 4.07, 13.11], [5.76, 2.71, 15.03], [3.84, 4.07, 15.03], [3.84, 1.36, 15.03], [3.84, 0.0, 16.95], [5.76, 1.36, 16.95], [5.76, 4.07, 16.95], [5.76, 2.71, 18.87], [3.84, 4.07, 18.87], [3.84, 1.36, 18.87], [3.83, 10.82, 20.82], [5.74, 1.35, 20.86], [5.78, 4.06, 20.77], [5.74, 2.69, 22.76], [3.86, 4.05, 22.59], [3.62, 1.27, 22.82], [3.88, 10.66, 24.65], [5.7, 1.15, 24.33], [5.7, 4.05, 24.61], [5.76, 8.14, 7.52], [3.84, 9.43, 7.34], [3.84, 6.85, 7.34], [3.84, 5.43, 9.19], [5.76, 6.78, 9.3], [5.76, 9.5, 9.3], [5.76, 8.14, 11.22], [3.84, 9.5, 11.18], [3.84, 6.78, 11.18], [3.84, 5.43, 13.11], [5.76, 6.78, 13.11], [5.76, 9.5, 13.11], [5.76, 8.14, 15.03], [3.84, 9.5, 15.03], [3.84, 6.78, 15.03], [3.84, 5.43, 16.95], [5.76, 6.78, 16.95], [5.76, 9.5, 16.95], [5.76, 8.14, 18.87], [3.84, 9.5, 18.87], [3.84, 6.78, 18.87], [3.86, 5.44, 20.74], [5.76, 6.78, 20.77], [5.75, 9.49, 20.78], [5.78, 8.1, 22.78], [3.87, 9.43, 22.72], [3.87, 6.76, 22.67], [3.84, 5.4, 24.44], [5.79, 6.64, 24.69], [5.82, 9.41, 24.67], [3.13, 2.82, 48.57], [5.98, 0.8, 48.61], [7.16, 2.68, 46.7], [4.61, 4.48, 46.69], [3.23, 2.75, 44.33], [6.0, 0.79, 44.33], [7.18, 2.67, 42.28], [4.62, 4.47, 42.28], [3.34, 2.67, 40.14], [5.9, 0.86, 40.14], [7.18, 2.67, 38.01], [4.62, 4.47, 38.01], [3.34, 2.67, 35.87], [5.9, 0.86, 35.87], [7.18, 2.67, 33.73], [4.62, 4.47, 33.73], [3.23, 2.78, 31.63], [5.96, 0.81, 31.67], [6.98, 2.67, 29.32], [4.56, 4.53, 29.31], [2.81, 2.72, 27.04], [6.02, 0.71, 27.38], [5.69, 6.44, 48.57], [0.87, 4.42, 48.61], [2.04, 6.3, 46.7], [7.16, 8.1, 46.69], [5.79, 6.36, 44.33], [0.88, 4.4, 44.33], [2.07, 6.28, 42.28], [7.18, 8.09, 42.28], [5.9, 6.28, 40.14], [0.79, 4.47, 40.14], [2.07, 6.28, 38.01], [7.18, 8.09, 38.01], [5.9, 6.28, 35.87], [0.79, 4.47, 35.87], [2.07, 6.28, 33.73], [7.18, 8.09, 33.73], [5.75, 6.29, 31.65], [0.85, 4.44, 31.63], [2.05, 6.3, 29.36], [7.19, 8.12, 29.51], [5.73, 6.54, 27.54], [0.67, 4.48, 27.43], [0.57, 10.06, 48.57], [3.43, 8.03, 48.61], [4.6, 9.92, 46.7], [2.05, 0.87, 46.69], [0.67, 9.98, 44.33], [3.44, 8.02, 44.33], [4.62, 9.9, 42.28], [2.07, 0.86, 42.28], [0.79, 9.9, 40.14], [3.34, 8.09, 40.14], [4.62, 9.9, 38.01], [2.07, 0.86, 38.01], [0.79, 9.9, 35.87], [3.34, 8.09, 35.87], [4.62, 9.9, 33.73], [2.07, 0.86, 33.73], [0.67, 9.97, 31.73], [3.39, 8.03, 31.65], [4.59, 9.97, 29.34], [2.05, 0.92, 29.28], [0.75, 9.88, 27.62], [3.41, 8.1, 27.34]], "largest_force_eV_per_A": 0.03}, "notes_on_the_results": {"warnings": ["Spin–orbit coupling may close or invert PbSe's gap, so its edges may be out by a few tenths of an eV.", "The comparison with measurements had no search of the whole zone, and took every spin–orbit shift from r²SCAN, so it doesn't test how the edges of PbSe are found here."]}, "run_times": ["structure search with the learned potential PET-MAD and D3 (186 atoms): 438 s on 16 vCPUs (AMD EPYC).", "r²SCAN+rVV10 potentials and edges of a bulk crystal in our DFT code, 2 runs (2 to 3 atoms): 4 to 9 s each on 16 vCPUs (AMD EPYC, Intel Xeon).", "HSE06 band edges of a bulk crystal in our DFT code, 2 runs (2 to 3 atoms): 5 to 6 s each on 16 vCPUs (AMD EPYC, Intel Xeon).", "r²SCAN+rVV10 relaxation of a slab in our DFT code, 3 runs (66 to 186 atoms): 51 to 999 s each on 16 vCPUs (AMD EPYC).", "r²SCAN+rVV10 single point of a slab in our DFT code, 3 runs (66 to 186 atoms): 65 to 375 s each on 16 vCPUs (AMD EPYC).", "HSE06 band edges of CaF₂, at listed points and over the zone, in our DFT code (3 atoms): 7 s on 16 vCPUs (AMD EPYC).", "HSE06 band edges of PbSe, at listed points and over the zone, in our DFT code (2 atoms): 9 s on 16 vCPUs (Intel Xeon).", "HSE06 band edges of PbSe over the zone, without and with spin–orbit coupling, each started from r²SCAN, in our DFT code (2 atoms): 41 s on 16 vCPUs (Intel Xeon)."]}